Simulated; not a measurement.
{"formula": "CsEuVS4", "space_group": "P2_1/m", "property": "effective masses", "method": {"name": "r²SCAN+rVV10 without spin–orbit coupling or phonons, as the bare bands' conductivity masses, averaged over each edge's carriers at 300 K", "program": "The DFT code and BoltzTraP2 26.3.1", "known_error": "We have no test on magnets or on bands as narrow as its holes', whose masses depend strongly on the functional, and whose real carriers often hop as small polarons."}, "notes": ["A carrier's mass is the harmonic mean over directions.", "The distance to the next band is the least at one k-point, among the states within 0.1 eV of the edge.", "A density-of-states mass is that of one band with both spins which would hold as many carriers.", "Spin–orbit coupling on its heavy atoms can change the masses markedly.", "The moments are held in their order, which a real crystal may have lost at 300 K. Another order, even of nearly the same energy, can halve or double a heavy mass.", "Values are capped at 50 mₑ. A heavier mass is only rough, and the interpolation's noise can make it far too light.", "r²SCAN+rVV10 puts europium's filled 4f states too high, so the holes here may be theirs where a real crystal's aren't.", "The remaining notes are on the crystal's structure and ground state.", "r²SCAN can make the volume of a compound of divalent Eu 5% too small.", "r²SCAN puts europium's filled 4f states too high, so the real gap may be much wider than r²SCAN's.", "r²SCAN+rVV10 can choose the wrong magnetic order, or give one to a crystal that really has none."], "caution": "Some of these results are doubtful; see the notes after them.", "structure": {"cell": {"a": 6.5, "b": 6.682, "c": 9.459, "beta": 109.22}, "sites": [["Cs", "2e", 0.214, 0.25, 0.4315], ["Eu", "2e", 0.2705, 0.25, 0.9589], ["V", "2e", 0.6981, 0.25, 0.8253], ["S", "2e", 0.8934, 0.25, 0.0571], ["S", "2e", 0.8987, 0.25, 0.6847], ["S", "4f", 0.5174, 0.0045, 0.2163]], "relaxed_in": "r²SCAN+rVV10", "starting_structure": "a guess, made by putting other elements into another crystal's structure, and relaxing or resizing it with learned potentials"}, "values": {"electron_mass_mₑ": 2.7, "electron_masses_by_direction_mₑ": {"along b": 1.4, "along a": 2.8, "normal to the ab plane": 29}, "electron_density_of_states_mass_mₑ": 2.3, "effective_density_of_conduction_states_at_300_K_per_cm3": 8.5e+19, "conduction_bottom_at": "Γ", "distance_to_the_next_conduction_band_of_its_spin_eV": 0.18, "distance_to_the_conduction_bottom_of_the_other_spin_eV": 0.29, "hole_mass_mₑ": 42, "hole_masses_by_direction_mₑ": {"along b": 23, "along a": 37, "normal to the ab plane": "over 50"}, "hole_density_of_states_mass_mₑ": 15, "effective_density_of_valence_states_at_300_K_per_cm3": 1.5e+21, "valence_top_at": "Γ", "distance_to_the_next_valence_band_of_its_spin_eV": 0.0, "distance_to_the_valence_top_of_the_other_spin_eV": 1.5}, "ground_state": {"method": "r²SCAN+rVV10", "program": "dft", "energy_above_hull_meV_per_atom": 0, "magnetic_order": "ferromagnetic", "kind_of_order_is_decided_in_this_method": false}, "notes_on_the_results": {"notes": ["Holes, whose edge lies at Γ: 22.9 mₑ along b, 37.3 along a and 1200 normal to the ab plane, with a harmonic mean of 42.1. Their density-of-states mass, that of one band with both spins which would hold as many carriers as all their valleys do, is 15.3 mₑ. At the edge's own wavevector, the next band of its spin lies 0.07 eV lower. Among the states within 0.1 eV of the edge, that vertical distance falls to zero. The other spin's edge lies about 1.50 eV lower.", "The gap of these bands, 0.17 eV, is well under HSE06's, 1.26, so their edges may be other states than the real ones, or have other shapes.", "The remaining notes are on the crystal's structure and ground state.", "Learned potentials relaxed some other structures of this formula and put them higher, and DFT didn't calculate them, so one may still be lower.", "The magnetic order is undecided, since the lowest states are too close to rank with confidence."]}, "run_times": {"this_property": ["r²SCAN+rVV10 single point with band energies, 5 runs (14 atoms, 120 k-points, spin-polarised): from 18 s (bands at 116 k-points) to 75 s (bands at 320 k-points) on 16 vCPUs, summing to 3.5 min.", "BoltzTraP2, band interpolation and Boltzmann transport (14 atoms, 19 bands, 337 irreducible k-points): 7 s on 4 vCPUs (AMD EPYC).", "Together these used 56 vCPU-minutes."]}}